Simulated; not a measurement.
{"reaction": "Al(CH3CH(CH3)O)(CH3)2 + PH3 → Al(CH3)2(PH2) + CH3CH(CH3)OH", "what": "Protolysis in the gas: the PH2 of PH3 takes the place of CH3CH(CH3)O on Al, and that leaves with its H.", "abbreviations": {"CH3CH(CH3)O": "isopropoxide"}, "about": "One reaction of two uncharged molecules in the gas. The first is a precursor for atomic layer or chemical vapour deposition, a fragment of one or the product of its earlier exchanges, and the other a co-reactant, etchant, by-product or radical that it may meet. Such reactions run where doses overlap, and are only analogues of those on a surface. The reaction was listed by rule, so the same pair may react faster in another way, and its molecules may never have been made. Each is taken as a monomer, though some, such as BH3 and many of Al's, dimerise. Formulas show which atoms are joined, and no multiple bonds.", "method": {"program": "PySCF 2.15.1, in Gaussian basis sets with density fitting. Elements beyond Kr have scalar-relativistic core potentials, and lighter ones no relativity.", "search": "The learned potential OrbMol-v2 searched each molecule's shapes, conformers and spins. It sought the path from random guesses with the bonds half made, and by drawing the free molecules together, and followed each saddle down on both sides. Isomers of one complex are taken to interconvert freely.", "structures": "The lowest few forms of each molecule and the lowest path's saddles were relaxed in ωB97X-D3(BJ), in def2-TZVP with def2-SVP on C and H. So were that path's intermediates, and the reactants' complex and the deepest one where the potential binds them by over 34 kJ/mol, in one whole spin. That functional also gave the harmonic vibrations (by finite differences), the dipoles, the Mayer bond orders and the Hirshfeld charges, whose free atoms are spherical, spin-restricted Hartree–Fock ones.", "energies": "Single points on those structures in def2-TZVPD, with no counterpoise correction. ωB97M-V is the main method, and each molecule has the spin that is lowest in it. Open shells are unrestricted, and so is a singlet saddle, pair's complex or molecule with a partly filled d shell, where ωB97X-D3(BJ) finds that lower. Those states were tested for stability only in that functional, from which the others start. The d⁰ molecules of Cr, Ru and Os were tested too, unless a doubt says otherwise, but are taken as open shells only where all four functionals prefer that by 8 kJ/mol or more, since exact exchange favours it. Other singlet molecules are restricted and untested. r²SCAN has no exact exchange, and usually puts barriers too low. Spin–orbit coupling is left out, but for the levels of free O, OH and halogen atoms, which are from separate first-order PBE0 runs in our DFT code.", "CCSD(T)": "On restricted Hartree–Fock orbitals with a frozen core, in def2-TZVPP, plus MP2's change on going to def2-QZVPP. It isn't extrapolated to a complete basis. Transition metals' outer s and p shells, and the d shells of Ga to Br and In to I, are correlated in these valence bases with no counterpoise correction, which overbinds their saddles and complexes (by up to 26 kJ/mol, or 39%, in a few tests in MP2).", "thermal_terms": "Ideal gases at 1 bar, of rigid rotors with unscaled harmonic vibrations, each in one conformer. The entropy of modes under about 100 cm⁻¹ is damped by Grimme's formula. All the methods share these terms.", "rates": "Transition-state theory from the free reactants over each saddle, with Eckart's tunnelling. That is in series with their meeting, as hard spheres 5 Å across, and with the products' parting, by detailed balance with such a meeting (or for a single product, with its falling apart at kT/h). They're forward rates, in the limit of high pressure, with any complex in a steady state. An error of 10 kJ/mol changes one eightfold at 300 °C. The shared entropies' error can be tenfold too, and isn't in the spread."}, "known_errors": ["Against measurements on small molecules, ωB97M-V missed three of our five marks. Its reaction enthalpies are off by 7 kJ/mol on average (8%) in 27 cases with no transition metal, which passed, and by 20 (24%) in 14 with one, which missed. Its 16 rates of abstraction are off threefold on average, which passed. Its 12 other rates are off twentyfold, and their changes between like cases by 106%, which missed. The worst are its only two of transition metals: Ti(NMe2)4 with NH3 is ten million times too slow, for no known reason, and Fe(CO)4 with H2, which changes spin, 20,000 times too fast. Its 20 activation energies are off by 7 kJ/mol (42%), which missed. In that order CCSD(T), which lacks that Ti case, is off by 6%, 16%, elevenfold, eightfold and 21%. Four more cases have no calculated rate. Nearly all the rates are of silanes and germanes, and none is of Mo, W, Ru, Rh or Ir, nor of an exchange between centres, a silylation, an addition to an oxo or a transfer of O.", "In 47 random cases with a rate, most of them small, a separate search from other random starts gave one over ten times higher in 1 (2%), by 300,000 times, and over ten times lower in 2.", "DFT refines only the potential's lowest saddle for a stage, unless that fails. "], "molecules": {"Al(CH3CH(CH3)O)(CH3)2": {"spin": "singlet", "reacting_bonds": ["Al–O 1.70 Å, order 1.14"], "charges_e": ["Al +0.61"], "dipole_D": 0.99, "symmetry_number": 1}, "PH3": {"spin": "singlet", "reacting_bonds": ["H–P 1.42 Å, order 0.98"], "dipole_D": 0.72, "symmetry_number": 3}, "Al(CH3)2(PH2)": {"spin": "singlet", "reacting_bonds": ["Al–P 2.32 Å, order 1.06"], "charges_e": ["Al +0.52"], "dipole_D": 1.58, "symmetry_number": 1}, "CH3CH(CH3)OH": {"spin": "singlet", "reacting_bonds": ["H–O 0.96 Å, order 0.98"], "dipole_D": 1.7, "symmetry_number": 1}}, "reaction_enthalpy_at_298_K_kJ_mol": {"ωB97M-V": 100.1, "PW6B95-D3(BJ)": 94.8, "PBE0-D3(BJ)": 84.2, "r²SCAN-D4": 95.7, "CCSD(T)": 98.0, "range": "15.9 kJ/mol, 17% of their mean size", "signs": "agree"}, "of_which_zero_point_kJ_mol": 6.6, "reaction_entropy_at_298_K_J_mol_K": 24.8, "ωB97M-V_reaction_free_energy_at_1_bar_kJ_mol": {"100 °C": 90.2, "200 °C": 86.5, "300 °C": 82.7, "400 °C": 78.7}, "paths": [{"whole_spin": "singlet", "tries": 184, "path": "The lowest found. A lower one may exist.", "stages": [{"saddle_between": "the reactants' complex and the products' complex, by descents on the potential, whose saddle is like this one", "imaginary_mode_cm-1": "1206i", "enthalpy_over_the_free_reactants_at_298_K_kJ_mol": {"ωB97M-V": 71.6, "PW6B95-D3(BJ)": 67.4, "PBE0-D3(BJ)": 49.9, "r²SCAN-D4": 50.6, "CCSD(T)": 74.1, "range": "24.2 kJ/mol, 39% of their mean size", "signs": "agree"}, "of_which_zero_point_kJ_mol": -0.2, "entropy_at_298_K_J_mol_K": -167.0, "parting": ["Al–O 1.84 Å, order 0.71", "H–P 1.72 Å, order 0.50"], "forming": ["Al–P 2.65 Å, order 0.50", "H–O 1.27 Å, order 0.36"], "charge_on_the_first_reactants_atoms_e": 0.0, "structure_Å": "Al 0.00 0.00 0.00; C -0.09 0.43 1.90; H -0.82 1.23 2.11; H -0.37 -0.44 2.53; H 0.88 0.79 2.27; C 0.50 1.29 -1.37; H 0.51 0.85 -2.38; H -0.21 2.14 -1.39; H 1.50 1.72 -1.18; C -3.37 -0.62 0.47; H -2.91 0.24 0.98; H -3.78 -0.28 -0.49; H -4.20 -0.98 1.10; C -2.34 -1.72 0.25; H -1.93 -2.03 1.23; C -2.93 -2.94 -0.44; H -2.16 -3.71 -0.60; H -3.74 -3.38 0.16; H -3.34 -2.66 -1.43; O -1.27 -1.20 -0.55; P 1.48 -2.17 -0.29; H 2.10 -1.29 -1.21; H 1.89 -1.47 0.87; H -0.19 -1.86 -0.49"}], "lowest_complexes_found": [{"what": "the reactants' complex", "enthalpy_over_the_free_reactants_at_298_K_kJ_mol": {"ωB97M-V": -32.8, "PW6B95-D3(BJ)": -37.0, "PBE0-D3(BJ)": -42.4, "r²SCAN-D4": -40.1, "range": "9.6 kJ/mol, 25% of their mean size", "signs": "agree"}, "entropy_at_298_K_J_mol_K": -152.5, "parting": ["Al–O 1.73 Å, order 1.03", "H–P 1.41 Å, order 0.97"], "forming": ["Al–P 2.58 Å, order 0.39", "H–O 3.31 Å, order 0.00"], "charge_on_the_first_reactants_atoms_e": -0.26}]}], "rates": {"°C": [100, 200, 300, 400], "log10_rate_constant_cm3_per_molecule_and_s": {"ωB97M-V": [-25.1, -22.8, -21.2, -20.0], "PW6B95-D3(BJ)": [-24.5, -22.3, -20.8, -19.7], "PBE0-D3(BJ)": [-22.1, -20.4, -19.2, -18.3], "r²SCAN-D4": [-22.3, -20.4, -19.2, -18.4], "CCSD(T)": [-25.5, -23.0, -21.4, -20.2], "range": [3.4, 2.6, 2.2, 1.9]}, "ωB97M-V_log10_chance_per_collision": [-15.8, -13.4, -11.9, -10.8], "ωB97M-V_limited_at_300_°C_by": "a saddle", "ωB97M-V_tunnelling_factor_at_the_highest_saddle": [1.0, 1.0, 1.0, 1.0]}, "run_times": ["search over shapes, conformers and spins, with the learned potential OrbMol-v2, 4 runs (4 to 20 atoms): 14 to 70 s each on 4 vCPUs (AMD EPYC, Intel Xeon).", "ωB97X-D3(BJ) relaxations and vibrations, and single points in four functionals, in PySCF (20 atoms): 726 s on 8 vCPUs (AMD EPYC).", "ωB97X-D3(BJ) relaxations and vibrations, and single points in four functionals, in PySCF, 3 runs (4 to 12 atoms): 21 to 424 s each on 4 vCPUs (AMD EPYC, Intel Xeon).", "search for a reaction's path, with the learned potential OrbMol-v2, 2 runs (24 atoms): 998 to 1,270 s each on 16 vCPUs (AMD EPYC).", "ωB97X-D3(BJ) saddle search and vibrations, and single points in four functionals, in PySCF (24 atoms): 1,575 s on 8 vCPUs (AMD EPYC).", "ωB97X-D3(BJ) relaxation of a complex, its vibrations, and single points in four functionals, in PySCF (24 atoms): 2,355 s on 8 vCPUs (Intel Xeon).", "CCSD(T) in a triple-zeta basis, and MP2 in that and a quadruple-zeta one, in PySCF (24 atoms): 3,913 s on 32 vCPUs (AMD EPYC).", "CCSD(T) in a triple-zeta basis, and MP2 in that and a quadruple-zeta one, in PySCF (20 atoms): 2,099 s on 16 vCPUs (Intel Xeon).", "CCSD(T) in a triple-zeta basis, and MP2 in that and a quadruple-zeta one, in PySCF (4 atoms): 7 s on 4 vCPUs (AMD EPYC).", "CCSD(T) in a triple-zeta basis, and MP2 in that and a quadruple-zeta one, in PySCF, 2 runs (12 atoms): 214 to 253 s each on 8 vCPUs (AMD EPYC, Intel Xeon)."]}